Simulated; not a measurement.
{"property": "segregation of a dopant, solute or vacancy to a planar fault", "host": "AlN", "host_structure": "wurtzite", "fault": "inversion domain boundary of the type IDB* on (1 0 -1 0)", "guest": "B on a site of Al, neutral", "series": ["Guests on sites of Al at the inversion domain boundary of the type IDB* on (1 0 -1 0) in wurtzite AlN"], "definition": "A segregation energy is that of the cell with the guest at a site, less that with it at the reference, 9.0 Å from the fault's middle. A negative one means that the fault binds the guest. The two elements change places across the boundary, and one side is shifted by c/2, so that as built no like atoms bond. The record is for this charge alone, which needn't be the stable one.", "method": "r²SCAN, with plane waves and PAW, in a fixed periodic cell of 336 sites, in which the faults lie 19 Å apart and the guest 9.3 Å from its images. The learned potential PET-MAD, which knows no charge, relaxed 24 starts, with the guest or its neighbours pushed off each site. r²SCAN relaxed every atom, from each ideal site, shaken and without symmetry. The plane waves faded out smoothly about a cutoff of 510 eV, with Gaussian smearing of 0.01 eV, and energies are taken to zero width. The k-mesh was 2×2×1, shifted off Γ. The DFT code's search for lower electronic states ran on each final structure, and included magnetic ones. HSE06 and PBEsol repeated the main sites as single points on r²SCAN's structures, at 480 and 480 eV. The structures were scaled by 1.002 for PBEsol, which brings the pure host to that functional's own volume. There is no spin–orbit coupling, and no vibration or temperature. Neighbours are listed out to 2.30 Å, or to 1.22 times the nearest one's distance if that is more.", "known_errors": "No segregation energy has been checked against a measurement. Wider or longer cells moved ten guests' energies by 0.003 eV (3%) on average, and at most by 0.019. A search with about three times the starts, and harder shakes, changed one of 32 cases drawn at random by over 0.01 eV: an interstitial H, by 0.08. None of those guests had a lone pair.", "segregation_energy_on_the_site_nearest_the_fault's_middle_eV": {"r2SCAN": -0.166, "HSE06": -0.169, "PBEsol": -0.146}, "agreement": "The methods agree on the sign. They span 0.023, or 14% of their mean size.", "sites": [{"height_ang": -0.94, "segregation_energy_eV": {"r2SCAN": -0.166, "HSE06": -0.169, "PBEsol": -0.146}, "r2SCAN": {"without_the_guest": {"neighbours_ang": "2 N at 1.874, 1 N at 1.883, 1 N at 1.921", "bader_charge_e": 2.5}, "neighbours_ang": "1 N at 1.646, 2 N at 1.673, 1 N at 1.678", "move_off_the_site_ang": 0.09, "bader_charge_e": 2.19, "gap_on_a_mesh_that_misses_the_band_edges_eV": 5.55}}, {"height_ang": -1.8, "segregation_energy_eV": {"r2SCAN": -0.091, "HSE06": -0.097, "PBEsol": -0.1}, "r2SCAN": {"without_the_guest": {"neighbours_ang": "2 N at 1.871, 1 N at 1.890, 1 N at 1.896", "bader_charge_e": 2.51}, "neighbours_ang": "1 N at 1.646, 2 N at 1.667, 1 N at 1.686", "move_off_the_site_ang": 0.02, "bader_charge_e": 2.2, "gap_on_a_mesh_that_misses_the_band_edges_eV": 5.55}}, {"height_ang": -3.61, "segregation_energy_eV": {"r2SCAN": 0.0}, "r2SCAN": {"without_the_guest": {"neighbours_ang": "2 N at 1.887, 2 N at 1.895", "bader_charge_e": 2.5}, "neighbours_ang": "1 N at 1.654, 3 N at 1.683", "move_off_the_site_ang": 0.04, "bader_charge_e": 2.18, "gap_on_a_mesh_that_misses_the_band_edges_eV": 5.57}}, {"height_ang": -4.5, "segregation_energy_eV": {"r2SCAN": -0.005}, "r2SCAN": {"without_the_guest": {"neighbours_ang": "3 N at 1.888, 1 N at 1.901", "bader_charge_e": 2.5}, "neighbours_ang": "1 N at 1.661, 1 N at 1.673, 2 N at 1.685", "move_off_the_site_ang": 0.03, "bader_charge_e": 2.18, "gap_on_a_mesh_that_misses_the_band_edges_eV": 5.57}}, {"height_ang": -7.19, "segregation_energy_eV": {"r2SCAN": -0.001}, "r2SCAN": {"without_the_guest": {"neighbours_ang": "3 N at 1.888, 1 N at 1.900", "bader_charge_e": 2.5}, "neighbours_ang": "1 N at 1.659, 1 N at 1.671, 2 N at 1.688", "move_off_the_site_ang": 0.03, "bader_charge_e": 2.18, "gap_on_a_mesh_that_misses_the_band_edges_eV": 5.58}}, {"height_ang": 8.98, "role": "the reference", "stands_at_eV": 0.0, "r2SCAN": {"without_the_guest": {"neighbours_ang": "3 N at 1.888, 1 N at 1.900", "bader_charge_e": 2.5}, "neighbours_ang": "1 N at 1.658, 1 N at 1.671, 2 N at 1.688", "move_off_the_site_ang": 0.03, "bader_charge_e": 2.18, "gap_on_a_mesh_that_misses_the_band_edges_eV": 5.58}}], "relaxation_volume_at_the_reference_from_the_cell's_pressure_r2SCAN_ang3": -10.0, "clean_fault_r2SCAN": {"energy_mJ_per_m2": 245, "expansion_along_the_normal_ang": 0.029, "volume_for_each_site_ang3": 10.42}, "perfect_crystal_r2SCAN": {"space_group": "P6_3mc (186)", "unstrained_cell_to_which_the_indices_refer": {"a_ang": 3.107, "b_ang": 3.107, "c_ang": 4.979, "alpha": 90.0, "beta": 90.0, "gamma": 120.0}, "bulk_modulus_at_fixed_shape_and_sites_GPa": 211, "unstrained_gap_eV": 4.91}, "structures_r2SCAN": {"about": "The atoms are those nearest the guest, in Å from it, with z along the fault's normal.", "cell_ang": [[9.321, 0.0, 0.0], [0.0, 9.958, 0.0], [0.0, 0.0, 37.73]], "at_a_height_of_-0.94_ang": ["B 0.000 0.000 0.000", "N 0.000 -1.646 -0.052", "N -1.373 0.592 -0.751", "N 1.373 0.592 -0.751", "N 0.000 0.231 1.662", "Al 0.000 -1.673 1.825", "Al -1.546 -2.371 -0.859", "Al 1.546 -2.371 -0.859", "Al -1.511 0.061 -2.609", "Al 1.511 0.061 -2.609", "Al -1.506 2.511 -0.811", "Al 1.506 2.511 -0.811", "Al 3.065 0.085 0.011", "Al -3.065 0.085 0.011", "Al -1.533 0.781 2.665", "Al 1.533 0.781 2.665", "N 0.000 3.189 0.019"], "at_the_reference": ["B 0.000 0.000 0.000", "N 0.000 1.658 0.006", "N 0.000 -0.555 -1.576", "N 1.382 -0.556 0.795", "N -1.382 -0.556 0.795", "Al 0.000 2.397 -1.762", "Al 1.536 2.393 0.887", "Al -1.536 2.393 0.887", "Al 0.000 -2.485 -1.734", "Al 1.539 -0.028 -2.615", "Al -1.539 -0.028 -2.615", "Al 1.514 -2.485 0.875", "Al -1.514 -2.485 0.875", "Al 1.512 -0.029 2.644", "Al -1.512 -0.029 2.644", "Al 3.068 -0.031 -0.008", "Al -3.068 -0.031 -0.008", "N 0.000 -3.153 0.008"]}, "run_times": ["r²SCAN relaxation of the perfect crystal, in the DFT code (4 atoms): 10 s on 8 vCPUs (AMD EPYC).", "a search of a boundary's structures on the learned potential PET-MAD (56 atoms): 50 s on 16 vCPUs (AMD EPYC).", "r²SCAN relaxation of a fault, with single points of it and of the perfect crystal, in the DFT code (56 atoms): 285 s on 16 vCPUs (AMD EPYC).", "a search of a guest's sites and forms on the learned potential PET-MAD (336 atoms): 138 s on 16 vCPUs (Intel Xeon).", "r²SCAN runs of the wide cell without a guest, in the DFT code, 2 runs (336 atoms): 42 to 100 s each on 16 vCPUs (AMD EPYC, Intel Xeon).", "r²SCAN relaxation and single point of a guest at one site, in the DFT code, 6 runs (336 atoms): 398 to 827 s each on 16 vCPUs (Intel Xeon).", "HSE06 single points on r²SCAN's structures, in the DFT code (336 atoms): 58 s on one H100.", "PBEsol search for the perfect crystal's volume, in the DFT code (4 atoms): 4 s on 8 vCPUs (AMD EPYC).", "PBEsol single points on r²SCAN's structures, in the DFT code, 3 runs (336 atoms): 133 to 205 s each on 16 vCPUs (Intel Xeon 6975P-C)."]}